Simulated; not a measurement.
{"formula": "Ba7Pd(BO3)6", "space_group": "R-3", "property": "surface energy and band edges", "of": {"face": "(0 2 -2 1)", "terminations": ["PdO (out of PdO2), with Ba at 0.27 Å beneath it as cut", "O (out of PdO2), with Ba at 0.23 Å beneath it as cut"]}, "method": {"name": "r²SCAN on a slab", "program": "dft"}, "notes": ["The cut shares one plane's atoms unevenly between the two sides, and a face that ends in a whole plane can have very different values.", "The cut breaks 14.5 Ba–O (2.64 to 2.90 Å) and 3.1 Pd–O (2.05 Å) bonds per nm², for the two new faces together.", "The slab's two sides differ, so its energy and stress are their means, and any pair of numbers is in the order of the terminations.", "The slab is bare and stoichiometric. A learned potential (PET-OMat) chose its cut.", "The remaining notes are on the crystal's structure and ground state.", "In our tests on compounds of Rh, Ir, Pd, Pt or Au with oxygen or a halogen, the gap in r²SCAN was typically 30 to 50% narrower than HSE06's, which may itself be too wide."], "caution": "Some of these results are doubtful; see the notes after them.", "values": {"mean_surface_energy_J_per_m2": null, "ionisation_energy_eV": null, "electron_affinity_eV": null}, "structure": {"cell": {"a": 13.068, "c": 9.537}, "sites": [["Ba", "3a", 0, 0, 0], ["Ba", "18f", 0.0365, 0.4678, 0.2994], ["Pd", "3b", 0, 0, 0.5], ["B", "18f", 0.057, 0.1881, 0.2545], ["O", "18f", 0.0096, 0.254, 0.2056], ["O", "18f", 0.0278, 0.1485, 0.3949], ["O", "18f", 0.0345, 0.866, 0.179]], "relaxed_in": "r²SCAN", "starting_structure": "a guess, made by putting other elements into another crystal's structure, and relaxing or resizing it with learned potentials", "slab": {"atoms": 160, "thickness_A": 24.3, "surface_cell": {"a": 9.87, "b": 9.87, "gamma": 97.1}}}, "ground_state": {"method": "r²SCAN", "program": "dft", "energy_above_hull_meV_per_atom": 0, "magnetic_order": "none"}, "notes_on_the_results": {"notes": ["As cut, the slab has an electric field inside, from a polar cut or from charge that passes between its sides, and it wasn't relaxed. Another termination of this face needn't have one. Such a field tilts a slab's levels, and makes its energy depend on its thickness. So its figures are unreliable, and none is given as a value."], "on_the_method": {"known_error": "None applies, since it gives no value."}}, "run_times": {"this_property": ["The learned potential PET-OMat, first guess at the structure, which DFT may not use (32 atoms): 14 s on 4 vCPUs (AMD EPYC).", "The learned potential PET-OMat, screening and relaxations of candidate slabs, 5 runs: from 3.4 min (at most 128 atoms, 1 face) to 25 min (at most 128 atoms, 13 faces) on 16 vCPUs, summing to 48 min.", "r²SCAN single point, 19 runs: from 20 s (64 atoms, 9 k-points, cell with vacuum) to 35 min (192 atoms, 24 k-points, cell with vacuum) on 16 vCPUs, summing to 1.7 h.", "r²SCAN single point, 3 runs (32 atoms): from 15 s (36 k-points) to 51 s (45 k-points) on 4 vCPUs, summing to 81 s.", "r²SCAN relaxation in a fixed cell, 4 runs (4 k-points, cell with vacuum): from 26 s (64 atoms, 8 steps) to 58 s (96 atoms, 7 steps) on 16 vCPUs, summing to 2.5 min.", "r²SCAN single point with band energies, 2 runs (96 atoms, 9 k-points, cell with vacuum): 51 s (bands at 17 k-points) and 4.2 min (bands at 20 k-points) on 16 vCPUs.", "r²SCAN single point with band energies (32 atoms, 3×3×3 k-mesh, bands at 1 k-point): 15 s on 4 vCPUs (Intel Xeon).", "HSE06 single point with band energies (32 atoms, 3×3×3 k-mesh, bands at 2 k-points): 34 s on 16 vCPUs (AMD EPYC).", "HSE06 single point, 2 runs (64 atoms, 4 k-points, cell with vacuum): 1.8 to 2.8 min each on 16 vCPUs (Intel Xeon).", "Together these used 44 vCPU-hours.", "These runs were for 6 cuts of its faces together."]}}